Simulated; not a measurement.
{"formula": "Zr2Pt3", "space_group": "Cmcm", "property": "Bader charges", "method": {"name": "r²SCAN, with Bader's analysis of the density", "program": "our DFT code", "known_error": "In our tests on over 100 crystals, our DFT code's and VASP's mean charges of an element differed by 0.01 e in the median, and by about 0.3 e at most, in perchlorates, where our DFT code's match a calculation with all the electrons."}, "notes": ["Sites are numbered by element in the order of the structure's list, and are given only where an element's atoms differ by 0.05 e or more.", "A Bader charge is not an oxidation state: in a salt it's usually smaller, and in an alloy it also counts how the atoms share the space.", "Our own script averages the atoms' charges, and gives any maximum of the density on a bond between two like atoms of a non-metal or metalloid to those atoms.", "Electrons between the atoms, as in an electride, count as an atom's unless the density has a maximum there.", "The values leave out spin–orbit coupling."], "values": {"mean_charges_e": {"Zr": 1.84, "Pt": -1.23}, "charges_of_unlike_sites_e": {"Pt1": -1.51, "Pt2": -1.09}, "mean_basin_volumes_Å3": {"Zr": 12.6, "Pt": 21.6}}, "structure": {"cell": {"a": 14.725, "b": 4.973, "c": 4.91}, "sites": [["Zr", "8g", 0.1107, 0.2376, 0.25], ["Pt", "4c", 0, 0.7059, 0.25], ["Pt", "8g", 0.1953, 0.7318, 0.25]], "relaxed_in": "r²SCAN", "starting_structure": "a guess, made by putting other elements into a structure that a learned potential had relaxed, and scaling its cell"}, "ground_state": {"method": "r²SCAN", "program": "our DFT code", "energy_above_hull_meV_per_atom": 38, "magnetic_order": "none"}, "run_times": {"this_property": ["Our DFT code, r²SCAN single point with Bader charges (10 atoms, 480 k-points): 33 s on 4 vCPUs (AMD EPYC)."]}}